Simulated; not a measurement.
{"title": "Ordered monolayers of R–COOH (R = phenyl) on bare β-Ga₂O₃(010)", "method": "Plane-wave PAW DFT in VASP 6.6.1, at 0 K with no vibrations. rev-vdW-DF2 relaxed the structures, and r²SCAN+rVV10, optB88-vdW and BEEF-vdW are single points on those. The three vdW-DFs use VASP's recommended PAW datasets at 500 eV, and r²SCAN+rVV10 harder ones at 600 eV. The single points have real-space projectors, a dipole correction and on a metal a finer mesh of k-points than the relaxations. Smearing is Gaussian, of 0.15 eV on a metal and otherwise 0.03, and energies are extrapolated to none. At each density, rigid molecules with extended chains were packed from random starts, the learned potential PET-MAD-S with D3 relaxed and varied the best of those, and DFT relaxed the lowest few. The free molecule is the lowest of up to four conformers, with its chain extended. A second search on the potential began from the lowest arrangements of the heads and their protons that it had found with ethyl tails.", "known_errors": "This kind of calculation missed our marks against measured monolayers, each of which was compared at its measured density, or else at the one with the lowest energy per molecule. For 33 layers the change of work function was off by 0.5 to 0.6 eV (69 to 87%, by the functional), mostly too negative, which is about as poor as guessing one value. Only 8 of those were measured from a clean face, and there rev-vdW-DF2 was off by 0.4 eV (56%). The tilts of 22 were off by 23° (109%), mostly too large. The thicknesses of 13 were off by 18%, and the densities of 18 by 19%, both mostly too small. The energies are unchecked. A second, harder search of 55 random layers found a packing over 0.1 eV lower for 3 of them, by up to 0.3 eV (16%). It moved their changes of work function, which depend strongly on the packing, by about 0.14 eV (12%) on average, and by up to 1.6 eV. Finer k-points moved 16 layers' energies by at most 0.02 eV (0.3% on average). The layer is a perfect crystal with at most three molecules in its cell, on a flat face. So small a cell can space the heads unevenly, which overstates a layer's crowding. A real layer has disordered chains, domains and pinholes, and may rebuild the face, as thiolates do on Cu, Ag and Au by binding adatoms. The search started from the stated form of the head, with acidic protons free to move, so another form may be lower. No barrier to forming the layer, or to its falling apart, was calculated. The energies leave out the entropy that a gas loses on binding, and any solvent, so they don't by themselves say which density forms. ", "face": {"name": "bare β-Ga₂O₃(010)", "made": "The slab was cut from the bulk crystal, with 6 planes, of which the lowest 2 are held. Its back is bare and relaxed. It keeps the lattice constants of r²SCAN+rVV10, and was relaxed again in each layer's own cell.", "known_error": "The values are for the face as it was prepared, unless a doubt says otherwise. "}, "molecule": {"formula": "C₇H₆O₂", "smiles": "OC(=O)c1ccccc1", "R": "phenyl"}, "equation": "R–COOH → RCOO* + H*", "notation": "* marks what is on the face, and a negative energy is downhill from the clean face and the gas. The H* is on one of the face's anions. A tilt is from the face's normal, and the thickness runs from the clean face's highest atom to each molecule's highest, both other than H, and is averaged over the cell's molecules. The change of work function is that of the vacuum level over the face, against that under the slab. It leaves out band bending.", "layers": [{"molecules_per_nm²": 4.37, "area_per_molecule_Å²": 22.9, "molecules_in_the_cell": 3, "k_points": "2×3", "energy_per_area_in_rev-vdW-DF2_eV_per_nm²": -11.7, "tilt_of_each_tail_degrees": [24, 24, 22], "thickness_Å": 6.1, "each_molecule's_bonds_to_the_face_Å": ["O–Ga 1.94", "O–Ga 1.91, O–Ga 1.92", "O–Ga 2.03, O–Ga 2.24"], "packings_relaxed_with_the_potential": 460, "DFT's_other_packings_above_it_eV_per_molecule": [0.04, 0.04]}, {"molecules_per_nm²": 2.91, "area_per_molecule_Å²": 34.4, "molecules_in_the_cell": 2, "k_points": "2×3", "energy_per_area_in_rev-vdW-DF2_eV_per_nm²": -8.2, "tilt_of_each_tail_degrees": [15, 16], "thickness_Å": 6.3, "each_molecule's_bonds_to_the_face_Å": ["O–Ga 2.03, O–Ga 2.22", "O–Ga 1.91, O–Ga 1.95"], "packings_relaxed_with_the_potential": 413, "DFT's_other_packings_above_it_eV_per_molecule": [0.05, 0.06]}, {"molecules_per_nm²": 1.46, "area_per_molecule_Å²": 68.7, "molecules_in_the_cell": 1, "k_points": "2×3", "energy_per_area_in_rev-vdW-DF2_eV_per_nm²": -4.7, "tilt_of_each_tail_degrees": [50], "thickness_Å": 4.7, "each_molecule's_bonds_to_the_face_Å": ["O–Ga 1.91, O–Ga 1.97"], "packings_relaxed_with_the_potential": 196, "DFT's_other_packings_above_it_eV_per_molecule": [0.0, 0.01]}], "between_the_densities": {"molecules_per_nm²_with_the_lowest_energy_per_molecule": {"rev-vdW-DF2": 1.46, "r²SCAN+rVV10": 1.46, "optB88-vdW": 1.46, "BEEF-vdW": 1.46}, "one_density_is_within_0.05_eV_of_the_lowest_in_every_method": true, "energy_of_each_added_molecule_eV": {"from 1.46 to 2.91 per nm²": {"r²SCAN+rVV10": -2.8}, "from 2.91 to 4.37 per nm²": {"optB88-vdW": -2.7, "BEEF-vdW": -1.8}}, "note": "An added molecule's energy is a small difference between two layers, which magnifies their errors several times."}, "structure_of_one_layer": {"molecules_per_nm²": 4.37, "cell_Å": [[2.884, 11.854, 0.0], [-5.797, 0.0, 0.0], [0.0, 0.0, 36.0]], "atoms_Å": ["Ga -2.88 7.38 1.37 held", "Ga -0.05 4.48 1.37 held", "Ga 1.46 10.06 1.40 held", "Ga -4.38 1.80 1.40 held", "O -1.26 7.88 1.00 held", "O -1.66 3.98 1.00 held", "O 1.37 8.22 1.04 held", "O -4.30 3.64 1.04 held", "O -4.34 0.07 1.01 held", "O 1.42 11.79 1.01 held", "Ga -1.46 0.98 2.49 held", "Ga -1.47 10.88 2.49 held", "Ga -2.79 4.06 2.47 held", "Ga -0.13 7.80 2.47 held", "O 0.07 2.01 2.72 held", "O -2.99 9.85 2.72 held", "O -2.98 2.07 2.68 held", "O 0.05 9.79 2.68 held", "O 0.10 5.85 2.57 held", "O -3.03 6.01 2.57 held", "Ga -2.93 6.95 4.22", "Ga 0.00 4.91 4.20", "Ga 1.54 9.95 4.26", "Ga -4.46 1.91 4.26", "O -1.30 7.80 4.12", "O -1.63 4.06 4.10", "O 1.30 7.98 4.15", "O -4.22 3.89 4.14", "O -4.32 -0.02 4.14", "O -1.49 0.02 4.14", "Ga -1.46 1.05 5.68", "Ga -1.47 10.83 5.69", "Ga -2.80 4.04 5.65", "Ga -0.14 7.81 5.68", "O 0.13 1.96 5.76", "O -3.06 9.90 5.78", "O -3.03 2.06 5.69", "O 0.10 9.79 5.71", "O 0.07 5.92 5.73", "O -2.96 5.95 5.76", "Ga -2.92 6.87 7.40", "Ga 0.04 4.92 7.30", "Ga 1.50 9.97 7.29", "Ga -4.45 1.92 7.30", "O -1.32 7.79 7.28", "O -1.53 3.99 7.19", "O 1.35 7.97 7.27", "O -4.23 3.88 7.21", "O -1.45 11.84 7.27", "O -1.51 0.05 7.26", "Ga -1.60 1.10 8.78", "Ga -1.36 10.82 8.80", "Ga -2.70 4.02 8.69", "Ga -0.06 7.85 8.72", "O 0.07 1.85 8.81", "O -3.01 10.00 8.83", "O -3.09 2.16 8.69", "O 0.10 9.78 8.63", "O 0.18 5.93 8.87", "O -3.10 5.82 8.90", "O 0.47 3.53 10.72", "C -0.67 3.98 11.04", "O -1.75 3.78 10.36", "C -0.85 4.68 12.35", "C -2.06 5.33 12.64", "C -2.28 5.86 13.91", "C -1.30 5.75 14.89", "C -0.08 5.12 14.60", "C 0.15 4.59 13.33", "H -2.82 5.41 11.85", "H -3.22 6.37 14.12", "H -1.47 6.16 15.89", "H 0.69 5.04 15.37", "H 1.08 4.08 13.09", "O -1.91 0.34 10.52", "C -3.07 0.29 11.07", "O -4.13 -0.17 10.50", "C -3.22 0.79 12.45", "C -2.18 1.52 13.04", "C -2.35 2.07 14.31", "C -3.55 1.86 15.00", "C -4.58 1.12 14.42", "C -4.42 0.60 13.14", "H -1.25 1.68 12.49", "H -1.56 2.68 14.75", "H -3.68 2.30 16.00", "H -5.52 0.98 14.96", "H -5.23 0.04 12.66", "O 1.41 8.16 10.39", "C 0.37 8.34 11.11", "O -0.80 8.10 10.60", "C 0.48 8.85 12.49", "C -0.61 8.76 13.37", "C -0.51 9.25 14.66", "C 0.68 9.87 15.08", "C 1.76 9.97 14.21", "C 1.67 9.45 12.92", "H -1.53 8.28 13.02", "H -1.35 9.16 15.35", "H 0.75 10.28 16.09", "H 2.68 10.46 14.53", "H 2.51 9.52 12.22", "H -3.31 9.42 9.58", "H 0.28 2.51 9.58", "H -4.59 5.85 9.09"]}, "run_times": ["rev-vdW-DF2 relaxation of a molecule in VASP, with the learned potential PET-MAD-S choosing the steps (15 atoms): 346 s on 32 vCPUs (AMD EPYC).", "single points of a molecule in VASP, in rev-vdW-DF2, optB88-vdW, BEEF-vdW (15 atoms): 244 s on 32 vCPUs (AMD EPYC).", "single points of a molecule in VASP, in r²SCAN+rVV10 (15 atoms): 182 s on 32 vCPUs (AMD EPYC).", "search over packings with the learned potential PET-MAD-S and D3, 12 runs (82 to 105 atoms): 443 to 1,601 s each on 32 vCPUs (AMD EPYC, Intel Xeon).", "rev-vdW-DF2 relaxation in VASP, with the learned potential PET-MAD-S choosing the steps, 13 runs (60 to 105 atoms): 551 to 978 s each on 32 vCPUs (AMD EPYC, Intel Xeon).", "single points in VASP, in rev-vdW-DF2, optB88-vdW, BEEF-vdW, 4 runs (60 to 105 atoms): 710 to 1,551 s each on 32 vCPUs (AMD EPYC).", "single points in VASP, in r²SCAN+rVV10, 4 runs (60 to 105 atoms): 2,019 to 4,065 s each on 32 vCPUs (AMD EPYC).", "single points in VASP, in rev-vdW-DF2, with spin, 3 runs (75 to 105 atoms): 638 to 700 s each on 32 vCPUs (AMD EPYC, Intel Xeon).", "search over packings with the learned potential PET-MAD-S and D3, 6 runs (71 to 75 atoms): 301 to 456 s each on 16 vCPUs (AMD EPYC, Intel Xeon)."]}